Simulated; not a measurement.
{"series": "Wet etching by OH⁻ with N(CH₃)₄⁺, with 3 further water molecules: Ge–GeH₃, with H or OH on the centre", "what_changes": "the number of OH groups on the centre", "about": "These values are gathered from the members' own records, and the series may have further members that aren't given here. A pair of members is compared in the methods that have both. The methods disagree on it if two put it in opposite orders, each by more than any stated margin, and it's otherwise too close to tell if one is within that margin. Signs are counted likewise. A percentage is null where the mean size is within the margin. Agreement between methods doesn't show that they're right.", "quantities": [{"quantity": "the free-energy barrier at 25 °C, in kJ/mol, as the largest rise from the separate reactants, their complex or an intermediate", "methods_and_checks": ["Each cluster is a free molecule, whose name gives the bond that breaks after a dash, or as atoms 1 and 2 of its SMILES, and one step's rate isn't a film's etch rate. The functionals' values are def2-TZVPD single points by PySCF 2.15.1, in SMD water unless another continuum is named, on B3LYP-D4's structures, which a learned potential proposed, and with B3LYP-D4's vibrations. Any CCSD(T) is Psi4 1.11's DLPNO, with MP2's correction to the basis limit and ωB97M-V's solvation. The separate reactants are the cluster alone, and the etchant with its waters, each at 1 mol/L but for water, which is pure. Every method's barrier is along the path whose top is the lowest found by ωB97M-V, though it may start from a minimum beside that path, and every method's highest free energy is on that same path, which needn't be the lowest by the other methods. These calculations missed their check against measurements. ωB97M-V's barriers are 13 kJ/mol (17%) off on average for molecules in water, and order 49 of 53 clearly different pairs rightly, but its differences are about as far off as the measured ones are large. Against films' etch rates it's 27 kJ/mol (30%) off for Si, Ge and their compounds, and 44 (54%) too low for metals' oxides. It orders only 24 of 35 clear pairs of films rightly, and wrongly makes nitride faster than silica in dilute HF, and Ge slower than Si in H₂O₂.", "Water's own path also runs in such a bath, so a barrier above water's doesn't mean that this etchant slows the step.", "The etchant's parts start together, and the cost of bringing them together from a dilute bath is left out."], "members": [{"member": "GeH₃–GeH₃", "note": "Direct. Its zero leaves out the coming together of C₄H₁₂N⁺ and OH⁻ from a dilute bath, whose free energy is +6 kJ/mol by ωB97M-V at 1 mol/L, from three waters round each. Its record lists a doubt.", "ωB97M-V": 99.8, "PBE0-D3(BJ)": 96.1, "r²SCAN-D4": 89.5, "LC-ωPBE-D3(BJ)": 106.5, "ωB97M-V in C-PCM": 89.5}, {"member": "GeH₂(OH)–GeH₃", "note": "Associative. Its zero leaves out the coming together of C₄H₁₂N⁺ and OH⁻ from a dilute bath, whose free energy is +6 kJ/mol by ωB97M-V at 1 mol/L, from three waters round each.", "ωB97M-V": 69.6, "PBE0-D3(BJ)": 66.9, "r²SCAN-D4": 64.4, "LC-ωPBE-D3(BJ)": 77.2, "ωB97M-V in C-PCM": 53.2}, {"member": "GeH(OH)₂–GeH₃", "note": "Associative. Its zero leaves out the coming together of C₄H₁₂N⁺ and OH⁻ from a dilute bath, whose free energy is +6 kJ/mol by ωB97M-V at 1 mol/L, from three waters round each.", "ωB97M-V": 65.9, "PBE0-D3(BJ)": 63.1, "r²SCAN-D4": 56.9, "LC-ωPBE-D3(BJ)": 75.4, "ωB97M-V in C-PCM": 47.6}, {"member": "Ge(OH)₃–GeH₃", "note": "Associative. Its zero leaves out the coming together of C₄H₁₂N⁺ and OH⁻ from a dilute bath, whose free energy is +6 kJ/mol by ωB97M-V at 1 mol/L, from three waters round each.", "ωB97M-V": 69.2, "PBE0-D3(BJ)": 66.0, "r²SCAN-D4": 55.4, "LC-ωPBE-D3(BJ)": 78.1, "ωB97M-V in C-PCM": 58.4}], "agreement": {"margin": 4.0, "all methods": {"on_each_member's_sign": {"agree": 4, "disagree": 0}, "on_each_pair's_order": {"agree": 3, "disagree": 1, "too_close_to_tell": 2}}, "PBE0-D3(BJ) against ωB97M-V": {"on_each_member's_sign": {"agree": 4, "disagree": 0}, "on_each_pair's_order": {"agree": 3, "disagree": 0, "too_close_to_tell": 3}, "mean_difference": -3.1, "mean_absolute_difference_as_percent_of_the_mean_size": 4.1, "mean_absolute_difference_in_changes_between_members_as_percent_of_their_mean_size": 3.3}, "r²SCAN-D4 against ωB97M-V": {"on_each_member's_sign": {"agree": 4, "disagree": 0}, "on_each_pair's_order": {"agree": 3, "disagree": 0, "too_close_to_tell": 3}, "mean_difference": -9.57, "mean_absolute_difference_as_percent_of_the_mean_size": 12.6, "mean_absolute_difference_in_changes_between_members_as_percent_of_their_mean_size": 26.5}, "LC-ωPBE-D3(BJ) against ωB97M-V": {"on_each_member's_sign": {"agree": 4, "disagree": 0}, "on_each_pair's_order": {"agree": 3, "disagree": 0, "too_close_to_tell": 3}, "mean_difference": 8.18, "mean_absolute_difference_as_percent_of_the_mean_size": 10.7, "mean_absolute_difference_in_changes_between_members_as_percent_of_their_mean_size": 9.5}, "ωB97M-V in C-PCM against ωB97M-V": {"on_each_member's_sign": {"agree": 4, "disagree": 0}, "on_each_pair's_order": {"agree": 3, "disagree": 0, "too_close_to_tell": 3}, "mean_difference": -13.9, "mean_absolute_difference_as_percent_of_the_mean_size": 18.3, "mean_absolute_difference_in_changes_between_members_as_percent_of_their_mean_size": 29.0}}}, {"quantity": "the path's highest free energy above the separate reactants at 25 °C, in kJ/mol", "methods_and_checks": ["Each cluster is a free molecule, whose name gives the bond that breaks after a dash, or as atoms 1 and 2 of its SMILES, and one step's rate isn't a film's etch rate. The functionals' values are def2-TZVPD single points by PySCF 2.15.1, in SMD water unless another continuum is named, on B3LYP-D4's structures, which a learned potential proposed, and with B3LYP-D4's vibrations. Any CCSD(T) is Psi4 1.11's DLPNO, with MP2's correction to the basis limit and ωB97M-V's solvation. The separate reactants are the cluster alone, and the etchant with its waters, each at 1 mol/L but for water, which is pure. Every method's barrier is along the path whose top is the lowest found by ωB97M-V, though it may start from a minimum beside that path, and every method's highest free energy is on that same path, which needn't be the lowest by the other methods. These calculations missed their check against measurements. ωB97M-V's barriers are 13 kJ/mol (17%) off on average for molecules in water, and order 49 of 53 clearly different pairs rightly, but its differences are about as far off as the measured ones are large. Against films' etch rates it's 27 kJ/mol (30%) off for Si, Ge and their compounds, and 44 (54%) too low for metals' oxides. It orders only 24 of 35 clear pairs of films rightly, and wrongly makes nitride faster than silica in dilute HF, and Ge slower than Si in H₂O₂.", "Water's own path also runs in such a bath, so a barrier above water's doesn't mean that this etchant slows the step.", "The etchant's parts start together, and the cost of bringing them together from a dilute bath is left out."], "members": [{"member": "GeH₃–GeH₃", "ωB97M-V": 99.8, "PBE0-D3(BJ)": 96.1, "r²SCAN-D4": 89.5, "LC-ωPBE-D3(BJ)": 106.5, "ωB97M-V in C-PCM": 89.5}, {"member": "GeH₂(OH)–GeH₃", "ωB97M-V": 69.6, "PBE0-D3(BJ)": 66.9, "r²SCAN-D4": 64.4, "LC-ωPBE-D3(BJ)": 77.2, "ωB97M-V in C-PCM": 53.2}, {"member": "GeH(OH)₂–GeH₃", "ωB97M-V": 65.9, "PBE0-D3(BJ)": 63.1, "r²SCAN-D4": 55.8, "LC-ωPBE-D3(BJ)": 75.4, "ωB97M-V in C-PCM": 47.6}, {"member": "Ge(OH)₃–GeH₃", "ωB97M-V": 69.2, "PBE0-D3(BJ)": 66.0, "r²SCAN-D4": 55.4, "LC-ωPBE-D3(BJ)": 78.1, "ωB97M-V in C-PCM": 49.9}], "agreement": {"margin": 4.0, "all methods": {"on_each_member's_sign": {"agree": 4, "disagree": 0}, "on_each_pair's_order": {"agree": 3, "disagree": 0, "too_close_to_tell": 3}}, "PBE0-D3(BJ) against ωB97M-V": {"on_each_member's_sign": {"agree": 4, "disagree": 0}, "on_each_pair's_order": {"agree": 3, "disagree": 0, "too_close_to_tell": 3}, "mean_difference": -3.1, "mean_absolute_difference_as_percent_of_the_mean_size": 4.1, "mean_absolute_difference_in_changes_between_members_as_percent_of_their_mean_size": 3.3}, "r²SCAN-D4 against ωB97M-V": {"on_each_member's_sign": {"agree": 4, "disagree": 0}, "on_each_pair's_order": {"agree": 3, "disagree": 0, "too_close_to_tell": 3}, "mean_difference": -9.85, "mean_absolute_difference_as_percent_of_the_mean_size": 12.9, "mean_absolute_difference_in_changes_between_members_as_percent_of_their_mean_size": 25.5}, "LC-ωPBE-D3(BJ) against ωB97M-V": {"on_each_member's_sign": {"agree": 4, "disagree": 0}, "on_each_pair's_order": {"agree": 3, "disagree": 0, "too_close_to_tell": 3}, "mean_difference": 8.18, "mean_absolute_difference_as_percent_of_the_mean_size": 10.7, "mean_absolute_difference_in_changes_between_members_as_percent_of_their_mean_size": 9.5}, "ωB97M-V in C-PCM against ωB97M-V": {"on_each_member's_sign": {"agree": 4, "disagree": 0}, "on_each_pair's_order": {"agree": 3, "disagree": 0, "too_close_to_tell": 3}, "mean_difference": -16.1, "mean_absolute_difference_as_percent_of_the_mean_size": 21.1, "mean_absolute_difference_in_changes_between_members_as_percent_of_their_mean_size": 28.3}}}]}